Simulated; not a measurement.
{"formula": "La3As5O12", "space_group": "I-43m", "property": "band gap", "method": {"name": "HSE06, without phonons or spin–orbit coupling, but for the values that name the coupling", "program": "dft", "known_error": "In our tests on crystals other than halides to which it gave 4 to 6 eV, HSE06 missed 14 measured band gaps by 0.4 eV on average, nearly always too narrow, and 28 edges of absorption by as much, either way."}, "notes": ["HSE06's band edges were sought on its k-mesh, at points where the ground state's bands lie at or near their edges, and where its own levels pointed to a narrower gap. So a place that symmetry doesn't fix is usually taken from those bands, and is only rough.", "Coordinates of k are in the reciprocal axes of the conventional cell."], "caution": "The crystal's structure or ground state is in some doubt; see the notes after the results.", "values": {"band_gap_eV": 4.1, "gap_type": "indirect", "valence_top_at": "near k = (0.2, 0.2, 0.13)", "conduction_bottom_at": "H", "least_direct_gap_eV": 4.27, "least_direct_gap_at": "near k = (0.87, 0.07, 0)", "band_gap_with_spin_orbit_eV": 4.1}, "structure": {"cell": {"a": 10.937}, "sites": [["La", "12d", 0.25, 0.5, 0], ["As", "8c", 0.2556, 0.2556, 0.2556], ["As", "12e", 0.2852, 0, 0], ["O", "24g", 0.0883, 0.0883, 0.3854], ["O", "24g", 0.1421, 0.1421, 0.6745]], "relaxed_in": "r²SCAN", "starting_structure": "a guess, made by putting other elements into a known structure and scaling its cell"}, "ground_state": {"method": "r²SCAN", "program": "dft", "energy_above_hull_meV_per_atom": 88, "band_gap_eV": 3.34, "magnetic_order": "none"}, "notes_on_the_results": {"notes": ["Spin–orbit coupling doesn't change the gap in r²SCAN on this structure, and so is taken not to change HSE06's.", "The remaining notes are on the crystal's structure and ground state.", "Another structure of this formula, one built by analogy with a form of Gd₃As₅O₁₂, in space group R3m, lies 14 meV per atom below the crystal."]}, "run_times": {"this_property": ["HSE06 single point with band energies (40 atoms, 2×2×2 k-mesh, bands at 3 k-points): 47 s on 16 vCPUs (AMD EPYC).", "r²SCAN+SOC single point with band energies (40 atoms, 3×3×3 k-mesh, with a search for the band edges over many further k-points): 2.7 min on 16 vCPUs (AMD EPYC).", "Together these used 55 vCPU-minutes.", "Of these, the runs added for a study of the band edges with spin–orbit coupling (methods run: r²SCAN+SOC) used 43 vCPU-minutes.", "A calculation may also rest on runs that weren't added for it."]}}